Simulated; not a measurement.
{"title": "Ordered monolayers of R–OH (R = 1H,1H,2H,2H-perfluorodecyl) on bare Cu(111)", "method": "Plane-wave PAW DFT in VASP 6.6.1, at 0 K with no vibrations. rev-vdW-DF2 relaxed the structures, and r²SCAN+rVV10, optB88-vdW and BEEF-vdW are single points on those. The three vdW-DFs use VASP's recommended PAW datasets at 500 eV, and r²SCAN+rVV10 harder ones at 600 eV. The single points have real-space projectors, a dipole correction and on a metal a finer mesh of k-points than the relaxations. Smearing is Gaussian, of 0.15 eV on a metal and otherwise 0.03, and energies are extrapolated to none. At each density, rigid molecules with extended chains were packed from random starts, the learned potential PET-MAD-S with D3 relaxed and varied the best of those, and DFT relaxed the lowest few. The free molecule is the lowest of up to four conformers, with its chain extended.", "known_errors": "This kind of calculation missed our marks against measured monolayers, each of which was compared at its measured density, or else at the one with the lowest energy per molecule. For 33 layers the change of work function was off by 0.5 to 0.6 eV (69 to 87%, by the functional), mostly too negative, which is about as poor as guessing one value. Only 8 of those were measured from a clean face, and there rev-vdW-DF2 was off by 0.4 eV (56%). The tilts of 22 were off by 23° (109%), mostly too large. The thicknesses of 13 were off by 18%, and the densities of 18 by 19%, both mostly too small. The energies are unchecked. A second, harder search of 55 random layers found a packing over 0.1 eV lower for 3 of them, by up to 0.3 eV (16%). It moved their changes of work function, which depend strongly on the packing, by about 0.14 eV (12%) on average, and by up to 1.6 eV. Finer k-points moved 16 layers' energies by at most 0.02 eV (0.3% on average). The layer is a perfect crystal with at most three molecules in its cell, on a flat face. So small a cell can space the heads unevenly, which overstates a layer's crowding. A real layer has disordered chains, domains and pinholes, and may rebuild the face, as thiolates do on Cu, Ag and Au by binding adatoms. The search started from the stated form of the head, with acidic protons free to move, so another form may be lower. No barrier to forming the layer, or to its falling apart, was calculated. The energies leave out the entropy that a gas loses on binding, and any solvent, so they don't by themselves say which density forms. ", "face": {"name": "bare Cu(111)", "made": "The slab was cut from the bulk crystal, with 4 atomic layers. The lowest 2 are held at the bulk's places. It keeps the lattice constants of r²SCAN+rVV10, and was relaxed again in each layer's own cell."}, "molecule": {"formula": "C₁₀H₅F₁₇O", "smiles": "OCCC(F)(F)C(F)(F)C(F)(F)C(F)(F)C(F)(F)C(F)(F)C(F)(F)C(F)(F)F", "R": "1H,1H,2H,2H-perfluorodecyl"}, "equation": "R–OH → RO* + ½ H₂", "notation": "* marks what is on the face, and a negative energy is downhill from the clean face and the gas. A tilt is from the face's normal, and the thickness runs from the clean face's highest atom to each molecule's highest, both other than H, and is averaged over the cell's molecules. The change of work function is that of the vacuum level over the face, against that under the slab.", "layers": [{"molecules_per_nm²": 3.64, "area_per_molecule_Å²": 27.4, "molecules_in_the_cell": 2, "k_points": "4×8", "energy_of_the_equation_per_molecule_eV": {"rev-vdW-DF2": -0.84, "r²SCAN+rVV10": -1.25, "optB88-vdW": -1.39, "BEEF-vdW": -0.78}, "energy_per_area_in_rev-vdW-DF2_eV_per_nm²": -3.0, "change_of_work_function_eV": {"rev-vdW-DF2": 0.73, "r²SCAN+rVV10": 0.72, "optB88-vdW": 0.78, "BEEF-vdW": 0.89}, "work_function_of_the_clean_slab_eV": {"rev-vdW-DF2": 5.05, "r²SCAN+rVV10": 4.93, "optB88-vdW": 5.06, "BEEF-vdW": 4.97}, "tilt_of_each_tail_degrees": [27, 30], "thickness_Å": 14.1, "gauche_bonds_within_the_cell's_tails": 0, "each_molecule's_bonds_to_the_face_Å": ["O–Cu 2.00, O–Cu 2.03, O–Cu 2.04", "O–Cu 2.02, O–Cu 2.03, O–Cu 2.05"], "packings_relaxed_with_the_potential": 80, "DFT's_other_packings_above_it_eV_per_molecule": [0.01, 0.08]}, {"molecules_per_nm²": 3.04, "area_per_molecule_Å²": 32.9, "molecules_in_the_cell": 1, "k_points": "6×8", "energy_of_the_equation_per_molecule_eV": {"rev-vdW-DF2": -0.88, "r²SCAN+rVV10": -1.28, "optB88-vdW": -1.44, "BEEF-vdW": -0.79}, "energy_per_area_in_rev-vdW-DF2_eV_per_nm²": -2.7, "change_of_work_function_eV": {"rev-vdW-DF2": -0.21, "r²SCAN+rVV10": -0.22, "optB88-vdW": -0.17, "BEEF-vdW": -0.08}, "work_function_of_the_clean_slab_eV": {"rev-vdW-DF2": 5.06, "r²SCAN+rVV10": 4.94, "optB88-vdW": 5.06, "BEEF-vdW": 4.98}, "tilt_of_each_tail_degrees": [45], "thickness_Å": 11.8, "gauche_bonds_within_the_cell's_tails": 0, "each_molecule's_bonds_to_the_face_Å": ["O–Cu 2.02, O–Cu 2.04, O–Cu 2.06"], "packings_relaxed_with_the_potential": 65, "DFT's_other_packings_above_it_eV_per_molecule": [0.01, 0.15]}, {"molecules_per_nm²": 2.6, "area_per_molecule_Å²": 38.4, "molecules_in_the_cell": 1, "k_points": "7×7", "energy_of_the_equation_per_molecule_eV": {"rev-vdW-DF2": -0.78, "r²SCAN+rVV10": -1.1, "optB88-vdW": -1.24, "BEEF-vdW": -0.68}, "energy_per_area_in_rev-vdW-DF2_eV_per_nm²": -2.0, "change_of_work_function_eV": {"rev-vdW-DF2": 0.12, "r²SCAN+rVV10": 0.11, "optB88-vdW": 0.19, "BEEF-vdW": 0.24}, "work_function_of_the_clean_slab_eV": {"rev-vdW-DF2": 5.08, "r²SCAN+rVV10": 4.97, "optB88-vdW": 5.09, "BEEF-vdW": 4.99}, "tilt_of_each_tail_degrees": [49], "thickness_Å": 11.3, "gauche_bonds_within_the_cell's_tails": 0, "each_molecule's_bonds_to_the_face_Å": ["O–Cu 2.02, O–Cu 2.03, O–Cu 2.03"], "packings_relaxed_with_the_potential": 54, "DFT's_other_packings_above_it_eV_per_molecule": [0.04, 0.05]}], "between_the_densities": {"molecules_per_nm²_with_the_lowest_energy_per_molecule": {"rev-vdW-DF2": 3.04, "r²SCAN+rVV10": 3.04, "optB88-vdW": 3.04, "BEEF-vdW": 3.04}, "one_density_is_within_0.05_eV_of_the_lowest_in_every_method": true, "energy_of_each_added_molecule_eV": {"from 2.60 to 3.04 per nm²": {"rev-vdW-DF2": -1.5, "r²SCAN+rVV10": -2.4, "optB88-vdW": -2.7, "BEEF-vdW": -1.5}, "from 3.04 to 3.64 per nm²": {"rev-vdW-DF2": -0.6, "r²SCAN+rVV10": -1.1, "optB88-vdW": -1.1, "BEEF-vdW": -0.7}}, "note": "An added molecule's energy is a small difference between two layers, which magnifies their errors several times."}, "structure_of_one_layer": {"molecules_per_nm²": 3.04, "cell_Å": [[5.035, 4.36, 0.0], [-2.518, 4.36, 0.0], [0.0, 0.0, 42.0]], "atoms_Å": ["Cu 0.00 1.45 1.00 held", "Cu -1.26 5.09 3.06 held", "Cu 0.02 4.37 5.18", "Cu 1.23 3.66 7.25", "Cu 1.26 3.63 1.00 held", "Cu 2.52 2.91 3.06 held", "Cu 1.25 6.54 5.14", "Cu 2.55 5.83 7.15", "Cu 2.52 5.81 1.00 held", "Cu 3.78 5.09 3.06 held", "Cu 5.03 4.35 5.14", "Cu -1.25 3.63 7.21", "Cu -1.26 3.63 1.00 held", "Cu 0.00 2.91 3.06 held", "Cu 1.27 2.18 5.14", "Cu 0.00 5.76 7.30", "Cu 0.00 5.81 1.00 held", "Cu 1.26 5.09 3.06 held", "Cu 2.52 4.35 5.13", "Cu 3.84 3.66 7.23", "Cu 3.78 3.63 1.00 held", "Cu 2.52 7.27 3.06 held", "Cu 3.78 6.54 5.11", "Cu -0.00 1.45 7.18", "O 2.53 2.96 8.64", "C 2.68 3.35 10.01", "C 1.35 3.39 10.76", "C 1.00 2.10 11.47", "F 2.05 1.71 12.28", "F 0.80 1.06 10.57", "C -0.29 2.22 12.35", "F -1.36 2.35 11.50", "F -0.17 3.38 13.08", "C -0.58 1.07 13.37", "F -0.68 -0.10 12.67", "F 0.47 0.98 14.23", "C -1.89 1.26 14.22", "F -1.83 2.47 14.85", "F -2.96 1.25 13.36", "C -2.13 0.15 15.31", "F -2.24 -1.05 14.68", "F -1.06 0.13 16.16", "C -3.42 0.37 16.19", "F -3.30 1.55 16.86", "F -4.51 0.43 15.37", "C -3.68 -0.75 17.26", "F -2.62 -0.81 18.11", "F -3.81 -1.95 16.62", "C -4.97 -0.56 18.13", "F -5.03 -1.59 19.00", "F -4.92 0.59 18.83", "F -6.08 -0.57 17.37", "H 3.40 2.67 10.50", "H 3.12 4.37 10.03", "H 0.53 3.66 10.07", "H 1.39 4.17 11.53"]}, "run_times": ["rev-vdW-DF2 relaxation of a molecule in VASP, with the learned potential PET-MAD-S choosing the steps, 2 runs (33 atoms): 599 to 876 s each on 32 vCPUs (AMD EPYC).", "single points of a molecule in VASP, in rev-vdW-DF2, optB88-vdW, BEEF-vdW (33 atoms): 692 s on 32 vCPUs (AMD EPYC).", "single points of a molecule in VASP, in r²SCAN+rVV10 (33 atoms): 335 s on 32 vCPUs (AMD EPYC).", "rev-vdW-DF2 relaxation of a molecule in VASP, with the learned potential PET-MAD-S choosing the steps (2 atoms): 160 s on 8 vCPUs (AMD EPYC).", "single points of a molecule in VASP, in rev-vdW-DF2, optB88-vdW, BEEF-vdW (2 atoms): 206 s on 8 vCPUs (AMD EPYC).", "single points of a molecule in VASP, in r²SCAN+rVV10 (2 atoms): 183 s on 8 vCPUs (AMD EPYC).", "search over packings with the learned potential PET-MAD-S and D3 (104 atoms): 736 s on 32 vCPUs (AMD EPYC).", "rev-vdW-DF2 relaxation in VASP, with the learned potential PET-MAD-S choosing the steps, 9 runs (56 to 104 atoms): 2,097 to 8,696 s each on 32 vCPUs (AMD EPYC, Intel Xeon).", "rev-vdW-DF2 relaxation in VASP, with the learned potential PET-MAD-S choosing the steps, 6 runs (24 to 40 atoms): 1,017 to 2,862 s each on 16 vCPUs (AMD EPYC).", "single points in VASP, in rev-vdW-DF2, optB88-vdW, BEEF-vdW, 3 runs (56 to 104 atoms): 1,696 to 4,402 s each on 32 vCPUs (AMD EPYC, Intel Xeon).", "single points in VASP, in r²SCAN+rVV10, 6 runs (24 to 104 atoms): 1,350 to 5,299 s each on 32 vCPUs (AMD EPYC, Intel Xeon).", "single points in VASP, in rev-vdW-DF2, with spin, 3 runs (56 to 104 atoms): 897 to 1,790 s each on 32 vCPUs (AMD EPYC, Intel Xeon).", "single points in VASP, in rev-vdW-DF2, optB88-vdW, BEEF-vdW, 3 runs (24 to 40 atoms): 1,524 to 4,590 s each on 16 vCPUs (AMD EPYC).", "search over packings with the learned potential PET-MAD-S and D3, 2 runs (56 to 60 atoms): 376 to 394 s each on 16 vCPUs (AMD EPYC)."]}